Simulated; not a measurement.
{"series": "The (101)[010] symmetric tilt boundary in C11b crystals", "what_changes": "the crystal", "about": "These values are gathered from the members' own records, and the series may have further members that aren't given here. A pair of members is compared in the methods that have both. The methods disagree on it if two put it in opposite orders, each by more than any stated margin, and it's otherwise too close to tell if one is within that margin. Signs are counted likewise. A percentage is null where the mean size is within the margin. Agreement between methods doesn't show that they're right.", "quantities": [{"quantity": "the boundary's energy, in J/m²", "methods_and_checks": ["DFT at 0 K in the DFT code, on the lowest form that a search with potentials found, but for any that was set aside. r²SCAN relaxed it, and PBEsol and RPBE are single points, scaled to their own bulk volumes. The boundary has the crystal's own composition. The parted faces keep the boundary's repeat, or a small multiple of it, with no larger reconstruction, and may keep part of the boundary. A larger repeat or a further search may find a weaker cut. Our energies of conducting compounds' boundaries have no lab check, as we found no usable measurement."], "members": [{"member": "MoSi2", "r²SCAN": 0.573, "PBEsol": 0.686, "RPBE": 0.603}, {"member": "WSi2", "r²SCAN": 0.65, "PBEsol": 0.749, "RPBE": 0.669}], "agreement": {"margin": 0.02, "all methods": {"on_each_member's_sign": {"agree": 2, "disagree": 0}, "on_each_pair's_order": {"agree": 1, "disagree": 0}}, "PBEsol against r²SCAN": {"on_each_member's_sign": {"agree": 2, "disagree": 0}, "on_each_pair's_order": {"agree": 1, "disagree": 0}, "mean_difference": 0.106, "mean_absolute_difference_as_percent_of_the_mean_size": 17.3, "mean_absolute_difference_in_changes_between_members_as_percent_of_their_mean_size": 18.2}, "RPBE against r²SCAN": {"on_each_member's_sign": {"agree": 2, "disagree": 0}, "on_each_pair's_order": {"agree": 1, "disagree": 0}, "mean_difference": 0.0245, "mean_absolute_difference_as_percent_of_the_mean_size": 4.0, "mean_absolute_difference_in_changes_between_members_as_percent_of_their_mean_size": 14.3}}}, {"quantity": "the work of separation, in J/m²", "methods_and_checks": ["DFT at 0 K in the DFT code, on the lowest form that a search with potentials found, but for any that was set aside. r²SCAN relaxed it, and PBEsol and RPBE are single points, scaled to their own bulk volumes. The boundary has the crystal's own composition. The parted faces keep the boundary's repeat, or a small multiple of it, with no larger reconstruction, and may keep part of the boundary. A larger repeat or a further search may find a weaker cut. Our energies of conducting compounds' boundaries have no lab check, as we found no usable measurement."], "members": [{"member": "MoSi2", "r²SCAN": 4.06, "PBEsol": 4.3, "RPBE": 3.42}, {"member": "WSi2", "r²SCAN": 3.85, "PBEsol": 4.06, "RPBE": 3.18}], "agreement": {"margin": 0.04, "all methods": {"on_each_member's_sign": {"agree": 2, "disagree": 0}, "on_each_pair's_order": {"agree": 1, "disagree": 0}}, "PBEsol against r²SCAN": {"on_each_member's_sign": {"agree": 2, "disagree": 0}, "on_each_pair's_order": {"agree": 1, "disagree": 0}, "mean_difference": 0.225, "mean_absolute_difference_as_percent_of_the_mean_size": 5.7, "mean_absolute_difference_in_changes_between_members_as_percent_of_their_mean_size": 14.3}, "RPBE against r²SCAN": {"on_each_member's_sign": {"agree": 2, "disagree": 0}, "on_each_pair's_order": {"agree": 1, "disagree": 0}, "mean_difference": -0.655, "mean_absolute_difference_as_percent_of_the_mean_size": 16.6, "mean_absolute_difference_in_changes_between_members_as_percent_of_their_mean_size": 14.3}}}, {"quantity": "the excess volume, in Å³/Å²", "methods_and_checks": ["DFT at 0 K in the DFT code, on the lowest form that a search with potentials found, but for any that was set aside. r²SCAN relaxed it, and PBEsol and RPBE are single points, scaled to their own bulk volumes. The boundary has the crystal's own composition. The parted faces keep the boundary's repeat, or a small multiple of it, with no larger reconstruction, and may keep part of the boundary. A larger repeat or a further search may find a weaker cut. Our energies of conducting compounds' boundaries have no lab check, as we found no usable measurement."], "members": [{"member": "MoSi2", "r²SCAN": 0.08}, {"member": "WSi2", "r²SCAN": 0.07}]}]}